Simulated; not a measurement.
{"solid": "Nb4O5", "about": "A crystal that was tested as a rival to conductors in their atomic layer deposition. It may be unstable, or no solid at these temperatures. It was relaxed from a database's structure, with no shaking. No other forms were searched, so this needn't be the lowest or the usual one.", "method": "Plane-wave PAW DFT, with no Hubbard U or spin–orbit coupling. rev-vdW-DF2 made the structures, and the other functionals are single points on those. Each energy had a search for lower electronic states, and is extrapolated to no smearing. optB88-vdW is close kin to rev-vdW-DF2, so their agreement shows little, and RPBE has no dispersion, which leaves layered and molecular crystals strained or unbound. Every functional's thermal terms come from rev-vdW-DF2's harmonic phonons (by phonopy), at a fixed volume, with no electronic, magnetic or configurational entropy. Melting, sublimation and other changes of phase are ignored.", "lab_check": "This sort of solid hasn't been checked against measurements here.", "formation_in_eV_an_atom": {"from": "solid Nb and O₂ as an ideal gas at 1 bar", "static_energy": {"rev-vdW-DF2": -2.326, "r²SCAN+rVV10": -2.464, "optB88-vdW": -2.41, "RPBE": -1.971}, "agreement_on_that": "The methods agree on the sign, and range over 0.49 eV an atom, or 22% of their mean.", "enthalpy_at_298_K": {"rev-vdW-DF2": -2.317, "r²SCAN+rVV10": -2.455, "optB88-vdW": -2.4, "RPBE": -1.962}, "free_energy_at_200_°C": {"rev-vdW-DF2": -2.046, "r²SCAN+rVV10": -2.184, "optB88-vdW": -2.13, "RPBE": -1.691}, "free_energy_at_300_°C": {"rev-vdW-DF2": -1.991, "r²SCAN+rVV10": -2.128, "optB88-vdW": -2.074, "RPBE": -1.635}, "free_energy_at_400_°C": {"rev-vdW-DF2": -1.935, "r²SCAN+rVV10": -2.073, "optB88-vdW": -2.019, "RPBE": -1.58}}, "in_rev-vdW-DF2": {"space_group": "P4_2/nmc (137)", "volume_in_Å³_an_atom": 11.87, "shortest_distances_in_Å": {"Nb–Nb": 2.723, "Nb–O": 2.085, "O–O": 2.507}, "structure": {"cell": {"a_Å": 6.66, "b_Å": 6.66, "c_Å": 4.817, "alpha": 90.0, "beta": 90.0, "gamma": 90.0}, "fractional_positions": "Nb 0.0000 0.2956 0.2958; Nb 0.2044 0.5000 0.7958; Nb 0.5000 0.7956 0.2042; Nb 0.7956 0.5000 0.7958; Nb 0.5000 0.2044 0.2042; Nb 0.7044 0.0000 0.7042; Nb 0.0000 0.7044 0.2958; Nb 0.2956 0.0000 0.7042; O 0.2869 0.2869 0.5000; O 0.7131 0.2869 0.5000; O 0.0000 0.0000 0.5000; O 0.2869 0.7131 0.5000; O 0.7869 0.7869 0.0000; O 0.7131 0.7131 0.5000; O 0.7869 0.2131 0.0000; O 0.2131 0.7869 0.0000; O 0.2131 0.2131 0.0000; O 0.5000 0.5000 0.0000"}, "phonons": {"atoms_in_the_supercell": 36, "highest_in_cm⁻¹_with_no_LO–TO_splitting": 664, "zero_point_energy_in_eV_an_atom": 0.065, "entropy_at_298_K_in_J/K_a_mole_of_formula_units": 161.4}}, "Kohn–Sham_gap_in_eV_on_the_k-mesh,_which_can_miss_the_band_edges_or_a_crossing": {"rev-vdW-DF2": 0.0, "r²SCAN+rVV10": 0.26, "optB88-vdW": 0.0, "RPBE": 0.0}, "moments_in_μB": {"r²SCAN+rVV10": {"largest_on_an_atom": 0.3, "net_a_formula_unit": 0.0}}, "doubts": ["Only collinear magnetic orders that fit this cell were searched. Without a U these functionals describe such a salt's open d shells poorly."], "run_times": ["rev-vdW-DF2 relaxation of a crystal (18 atoms): 9 s on 16 vCPUs (AMD EPYC).", "rev-vdW-DF2 single point, with a search for lower electronic states (18 atoms): 19 s on 16 vCPUs (AMD EPYC).", "r²SCAN+rVV10 single point, with a search for lower electronic states (18 atoms): 75 s on 16 vCPUs (AMD EPYC).", "optB88-vdW single point, with a search for lower electronic states (18 atoms): 28 s on 16 vCPUs (AMD EPYC).", "RPBE single point, with a search for lower electronic states (18 atoms): 16 s on 16 vCPUs (AMD EPYC).", "rev-vdW-DF2 forces for phonopy's finite displacements, in the DFT code (36 atoms): 50 s on 16 vCPUs (AMD EPYC)."]}